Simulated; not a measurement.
{"property": "segregation of a dopant, solute or vacancy to a planar fault", "host": "Ru", "host_structure": "hcp", "fault": "top of the slip by 1/3[-1 2 -1 0] on (1 0 -1 0)", "guest": "Pb on a site of Ru", "series": ["Guests on sites of Ru at the top of the slip by 1/3[-1 2 -1 0] on (1 0 -1 0) in hcp Ru"], "definition": "A segregation energy is that of the cell with the guest at a site, less that with it at the reference, 10.2 Å from the fault's middle. A negative one means that the fault binds the guest. The crystal has slipped by 0.40 of the vector, where its energy is highest, so a negative one lowers the barrier to slip.", "method": "r²SCAN, with plane waves and PAW, in a fixed periodic cell of 144 sites, in which the faults lie 21 Å apart and the guest 10.1 Å from its images. The learned potential PET-MAD, which knows no charge, relaxed 15 starts, with the guest or its neighbours pushed off each site. r²SCAN relaxed every atom, from each ideal site, keeping each start's symmetry, with each atomic plane's centre held sideways. The plane waves faded out smoothly about a cutoff of 450 eV, with Gaussian smearing of 0.2 eV, and energies are taken to zero width. It was relaxed on 4×4×1 k-points, and its energy is on 6×6×2. The DFT code's search for lower electronic states ran on each final structure, on the coarser mesh, and included magnetic ones. PBEsol and RPBE repeated the main sites as single points on r²SCAN's structures, at 360 and 360 eV. The structures were scaled by 0.996 for PBEsol and 1.011 for RPBE, which brings the pure host to that functional's own volume. There is no spin–orbit coupling, and no vibration or temperature. Neighbours are listed out to 3.22 Å, or to 1.22 times the nearest one's distance if that is more.", "known_errors": "These segregation energies haven't been checked against measurements. Wider or longer cells, or denser k-meshes, moved the energies of ten substitutional solutes in nonmagnetic elemental metals by 0.005 eV (5%) on average, and at most by 0.02. Larger cells weren't tried in compounds. A search with three times the starts and no symmetry changed one of 13 cases drawn at random, none of them an interstitial, by over 0.01 eV. That was Ni in TiN, by 0.06, which can leave its site in several directions. A metal's expansion is an estimate, corrected by the finer mesh's stress and a guessed stiffness, and can differ by 0.05 Å from its relaxed structure's.", "segregation_energy_on_the_site_nearest_the_fault's_middle_eV": {"r2SCAN": -0.951, "PBEsol": -0.969, "RPBE": -0.916}, "agreement": "The methods agree on the sign. They span 0.053, or 6% of their mean size.", "sites": [{"height_ang": -0.83, "segregation_energy_eV": {"r2SCAN": -0.951, "PBEsol": -0.969, "RPBE": -0.916}, "r2SCAN": {"without_the_guest": {"neighbours_ang": "1 Ru at 2.570, 4 Ru at 2.678, 2 Ru at 2.704, 2 Ru at 2.724, 2 Ru at 2.911, 2 Ru at 3.152", "bader_charge_e": 0.0}, "neighbours_ang": "1 Ru at 2.609, 4 Ru at 2.773, 1 Ru at 2.811, 1 Ru at 2.817, 1 Ru at 2.839, 1 Ru at 2.846, 2 Ru at 2.974, 2 Ru at 3.180", "move_off_the_site_ang": 0.05, "bader_charge_e": 0.34, "segregation_on_the_coarser_mesh_eV": -0.967}}, {"height_ang": -1.73, "segregation_energy_eV": {"r2SCAN": -0.847, "PBEsol": -0.86, "RPBE": -0.803}, "r2SCAN": {"without_the_guest": {"neighbours_ang": "1 Ru at 2.570, 2 Ru at 2.589, 2 Ru at 2.639, 4 Ru at 2.678, 2 Ru at 2.704", "bader_charge_e": 0.0}, "neighbours_ang": "1 Ru at 2.631, 2 Ru at 2.732, 1 Ru at 2.749, 1 Ru at 2.772, 1 Ru at 2.784, 2 Ru at 2.798, 1 Ru at 2.811, 2 Ru at 2.817", "move_off_the_site_ang": 0.09, "bader_charge_e": 0.29, "segregation_on_the_coarser_mesh_eV": -0.87}}, {"height_ang": -3.2, "segregation_energy_eV": {"r2SCAN": -0.045}, "r2SCAN": {"without_the_guest": {"neighbours_ang": "2 Ru at 2.589, 4 Ru at 2.647, 2 Ru at 2.704, 4 Ru at 2.725", "bader_charge_e": 0.01}, "neighbours_ang": "2 Ru at 2.716, 4 Ru at 2.738, 1 Ru at 2.787, 1 Ru at 2.793, 1 Ru at 2.801, 2 Ru at 2.812, 1 Ru at 2.815", "move_off_the_site_ang": 0.01, "bader_charge_e": 0.36, "segregation_on_the_coarser_mesh_eV": -0.102}}, {"height_ang": -8.68, "segregation_energy_eV": {"r2SCAN": 0.017}, "r2SCAN": {"without_the_guest": {"neighbours_ang": "6 Ru at 2.642, 2 Ru at 2.696, 4 Ru at 2.704", "bader_charge_e": 0.0}, "neighbours_ang": "6 Ru at 2.737, 6 Ru at 2.786", "move_off_the_site_ang": 0.0, "bader_charge_e": 0.34, "segregation_on_the_coarser_mesh_eV": 0.001}}, {"height_ang": 10.25, "role": "the reference", "stands_at_eV": 0.0, "r2SCAN": {"without_the_guest": {"neighbours_ang": "6 Ru at 2.642, 6 Ru at 2.705", "bader_charge_e": 0.0}, "neighbours_ang": "4 Ru at 2.734, 2 Ru at 2.742, 4 Ru at 2.788, 2 Ru at 2.796", "move_off_the_site_ang": 0.01, "bader_charge_e": 0.33}}], "relaxation_volume_at_the_reference_from_the_cell's_pressure_r2SCAN_ang3": 8.4, "clean_fault_r2SCAN": {"energy_mJ_per_m2": 1213, "expansion_along_the_normal_ang": 0.19, "volume_for_each_site_ang3": 13.62}, "perfect_crystal_r2SCAN": {"space_group": "P6_3/mmc (194)", "unstrained_cell_to_which_the_indices_refer": {"a_ang": 2.704, "b_ang": 2.704, "c_ang": 4.263, "alpha": 90.0, "beta": 90.0, "gamma": 120.0}, "bulk_modulus_at_fixed_shape_and_sites_GPa": 338}, "structures_r2SCAN": {"about": "The atoms are those nearest the guest, in Å from it, with z along the fault's normal.", "cell_ang": [[5.409, -8.525, 0.0], [5.409, 8.525, 0.0], [0.27, 0.0, 21.272]], "at_a_height_of_-0.83_ang": ["Pb 0.000 0.000 0.000", "Ru 0.265 0.000 2.596", "Ru 1.362 2.210 -0.971", "Ru 1.362 -2.210 -0.971", "Ru -1.372 2.208 -0.971", "Ru -1.372 -2.208 -0.971", "Ru 2.811 0.000 -0.015", "Ru -2.817 0.000 -0.028", "Ru -1.383 0.000 -2.479", "Ru 1.376 0.000 -2.491", "Ru -1.111 2.228 1.627", "Ru -1.111 -2.228 1.627", "Ru 1.642 2.178 1.635", "Ru 1.642 -2.178 1.635", "Ru -2.416 0.000 2.520", "Ru -0.004 2.128 -3.220", "Ru -0.004 -2.128 -3.220", "Ru 2.958 0.000 2.532", "Ru -0.006 4.269 -0.044", "Ru -0.006 -4.269 -0.044", "Ru 0.267 2.152 3.985", "Ru 0.267 -2.152 3.985", "Ru -3.782 -2.111 1.624", "Ru -3.782 2.111 1.624", "Ru -4.059 -2.139 -0.945", "Ru -4.059 2.139 -0.945", "Ru 2.703 2.134 -3.233", "Ru 2.703 -2.134 -3.233", "Ru 4.051 0.000 -2.433", "Ru -2.712 -2.133 -3.232"], "at_the_reference": ["Pb 0.000 0.000 0.000", "Ru -1.390 -2.210 0.813", "Ru -1.390 2.210 0.813", "Ru 1.389 -2.210 0.813", "Ru 1.389 2.210 0.813", "Ru 0.000 -2.220 -1.609", "Ru 0.000 2.220 -1.609", "Ru -1.396 0.000 -2.412", "Ru 2.787 0.000 -0.001", "Ru 1.396 0.000 -2.413", "Ru -2.788 0.000 0.000", "Ru 1.385 0.000 2.428", "Ru -1.386 0.000 2.429", "Ru 2.701 -2.139 -1.561", "Ru 2.701 2.139 -1.561", "Ru -2.702 -2.139 -1.560", "Ru -2.702 2.139 -1.560", "Ru 0.000 -2.135 3.136", "Ru 0.000 2.135 3.136", "Ru 0.000 4.261 0.009", "Ru 0.000 -4.261 0.009", "Ru -1.356 -2.145 -3.907", "Ru -1.356 2.145 -3.907", "Ru 1.356 -2.145 -3.907", "Ru 1.356 2.145 -3.907", "Ru -2.705 -2.139 3.150", "Ru -2.705 2.139 3.150", "Ru 2.705 -2.139 3.150", "Ru 2.705 2.139 3.150", "Ru -0.001 0.000 -4.679"]}, "run_times": ["r²SCAN relaxation of the perfect crystal, in the DFT code (2 atoms): 19 s on 8 vCPUs (AMD EPYC).", "r²SCAN single points of the perfect crystal, in the DFT code (18 atoms): 277 s on 8 vCPUs (AMD EPYC).", "r²SCAN relaxations and single points along a slip, in the DFT code (18 atoms): 1,127 s on 16 vCPUs (AMD EPYC).", "a search of a guest's sites and forms on the learned potential PET-MAD (144 atoms): 46 s on 16 vCPUs (Intel Xeon).", "r²SCAN runs of the wide cell without a guest, in the DFT code, 2 runs (144 atoms): 213 to 1,258 s each on 16 vCPUs (AMD EPYC).", "r²SCAN relaxation and single point of a guest at one site, in the DFT code, 5 runs (144 atoms): 2,638 to 4,132 s each on 16 vCPUs (AMD EPYC, Intel Xeon).", "PBEsol search for the perfect crystal's volume, in the DFT code (2 atoms): 7 s on 8 vCPUs (AMD EPYC).", "PBEsol single points on r²SCAN's structures, in the DFT code, 3 runs (144 atoms): 720 to 876 s each on 16 vCPUs (AMD EPYC, Intel Xeon).", "RPBE search for the perfect crystal's volume, in the DFT code (2 atoms): 9 s on 8 vCPUs (AMD EPYC).", "RPBE single points on r²SCAN's structures, in the DFT code, 3 runs (144 atoms): 538 to 926 s each on 16 vCPUs (AMD EPYC, Intel Xeon)."]}